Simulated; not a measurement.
{"formula": "Ge(BF4)2", "space_group": "C2", "property": "Bader charges", "method": {"name": "r²SCAN+rVV10, with Bader's analysis of the density", "program": "our DFT code", "known_error": "In our tests on over 100 crystals, our DFT code's and VASP's mean charges of an element differed by 0.01 e in the median, and by about 0.3 e at most, in perchlorates, where our DFT code's match a calculation with all the electrons."}, "notes": ["Sites are numbered by element in the order of the structure's list, and are given only where an element's atoms differ by 0.05 e or more.", "A Bader charge is not an oxidation state: in a salt it's usually smaller, and in an alloy it also counts how the atoms share the space.", "Our own script averages the atoms' charges, and gives any maximum of the density on a bond between two like atoms of a non-metal or metalloid to those atoms.", "The remaining notes are on the crystal's structure and ground state.", "The gap of a halide in r²SCAN+rVV10 is typically 25 to 35% too narrow, by our tests."], "values": {"mean_charges_e": {"Ge": 1.62, "B": 2.52, "F": -0.83}, "charges_of_unlike_sites_e": {"F1": -0.8, "F2": -0.85, "F3": -0.83, "F4": -0.85}, "mean_basin_volumes_Å3": {"Ge": 16.0, "B": 1.0, "F": 13.6}}, "structure": {"cell": {"a": 9.132, "b": 5.015, "c": 6.019, "beta": 112.21}, "sites": [["Ge", "2a", 0, 0, 0], ["B", "4c", 0.1973, 0.8234, 0.6903], ["F", "4c", 0.1269, 0.3123, 0.1818], ["F", "4c", 0.1367, 0.603, 0.7552], ["F", "4c", 0.1498, 0.0577, 0.7763], ["F", "4c", 0.1666, 0.8443, 0.4509]], "relaxed_in": "r²SCAN+rVV10", "starting_structure": "a guess, made by putting other elements into another crystal's structure, and relaxing or resizing it with learned potentials"}, "ground_state": {"method": "r²SCAN+rVV10", "program": "our DFT code", "energy_above_hull_meV_per_atom": 1, "magnetic_order": "none"}, "run_times": {"this_property": ["Our DFT code, r²SCAN+rVV10 single point with Bader charges (11 atoms, 288 k-points): 9 s on 16 vCPUs (AMD EPYC)."]}}